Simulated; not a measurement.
{"series": "Local modes of C_O–F_i in α-quartz SiO₂, by charge", "what_changes": "the charge", "about": "These values are gathered from the members' own records, and the series may have further members that aren't given here. A pair of members is compared in the methods that have both. The methods disagree on it if two put it in opposite orders, each by more than any stated margin, and it's otherwise too close to tell if one is within that margin. Signs are counted likewise. A percentage is null where the mean size is within the margin. Agreement between methods doesn't show that they're right.", "quantities": [{"quantity": "the harmonic wavenumber of the highest local vibrational mode of the defect's light atoms and their neighbours, in cm⁻¹", "methods_and_checks": ["Plane-wave PAW DFT in VASP, by finite displacements, in cells of 64 to 224 sites. Each method relaxes the defect itself, on one fixed lattice. A mode counts as local only outside the host's phonon bands, so a defect with none may still vibrate faster than one whose mode lies in a gap between them. Another method's value is for the mode that is highest in r²SCAN, though it may not be that method's own highest. It's r²SCAN's value times their ratio, which may be from a smaller cell or fewer k-points. A small v is a vacancy. For modes of heavier atoms, r²SCAN passed a check against 45 measured lines in semiconductors, with none in an oxide. It found no mode for one. Its harmonic values of the rest were 2.0% off on average and 9% at worst, and its changes between defects in one host were 8% off, with the right sign in 269 of the 270 that were over 3%. HSE06 was about 2% off, and PBEsol and RPBE 3 to 4% too low."], "members": [{"member": "-1", "note": "In r²SCAN it lies in the gap between the host's phonon bands, from 861 to 1062 cm⁻¹. The light atom with the largest share is C (57%), which is nearest to F at 1.46 Å and Si at 1.74 Å.", "r²SCAN": 979.0, "HSE06": 1033.0, "PBEsol": 989.0, "RPBE": 954.0}, {"member": "+1", "note": "In r²SCAN it lies 10% above the host's phonon bands. The light atom with the largest share is C (61%), which is nearest to F at 1.28 Å and Si at 1.90 Å.", "r²SCAN": 1346.0, "HSE06": 1434.0, "PBEsol": 1329.0, "RPBE": 1298.0}], "agreement": {"margin": 10.0, "all methods": {"on_each_member's_sign": {"agree": 2, "disagree": 0}, "on_each_pair's_order": {"agree": 1, "disagree": 0}}, "HSE06 against r²SCAN": {"on_each_member's_sign": {"agree": 2, "disagree": 0}, "on_each_pair's_order": {"agree": 1, "disagree": 0}, "mean_difference": 71.0, "mean_absolute_difference_as_percent_of_the_mean_size": 6.1, "mean_absolute_difference_in_changes_between_members_as_percent_of_their_mean_size": 9.3}, "PBEsol against r²SCAN": {"on_each_member's_sign": {"agree": 2, "disagree": 0}, "on_each_pair's_order": {"agree": 1, "disagree": 0}, "mean_difference": -3.5, "mean_absolute_difference_as_percent_of_the_mean_size": 1.2, "mean_absolute_difference_in_changes_between_members_as_percent_of_their_mean_size": 7.4}, "RPBE against r²SCAN": {"on_each_member's_sign": {"agree": 2, "disagree": 0}, "on_each_pair's_order": {"agree": 1, "disagree": 0}, "mean_difference": -36.5, "mean_absolute_difference_as_percent_of_the_mean_size": 3.1, "mean_absolute_difference_in_changes_between_members_as_percent_of_their_mean_size": 6.3}}}]}